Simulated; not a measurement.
{"series": "Adsorption of F2 on rutile SnO₂(110)", "what_changes": "how the surface is ended", "about": "These values are gathered from the members' own records, and the series may have further members that aren't given here. A pair of members is compared in the methods that have both. The methods disagree on it if two put it in opposite orders, each by more than any stated margin, and it's otherwise too close to tell if one is within that margin. Signs are counted likewise. A percentage is null where the mean size is within the margin. Agreement between methods doesn't show that they're right.", "quantities": [{"quantity": "adsorption energy, in eV", "methods_and_checks": ["Plane-wave PAW DFT, with one adsorbate in a periodic slab's cell. A learned potential proposed the poses, r²SCAN+rVV10 relaxed the best, and the other functionals took its lowest structure, which they relaxed again on metals and left as it was elsewhere, so another form may be lower in them. Each value is for the lowest structure found in which the adsorbate stays whole, counted from the clean slab and the free adsorbate, and is negative for binding. A member that reacted in every start, or in effect in its lowest structure, is missing. Reactions weren't searched for and no barrier was calculated, so a member with no remark on a lower product may be only metastable too. Members can also differ in their cell, as each one's coverage shows, and unlike surfaces in their slab's thickness and in how fully they're ended."], "members": [{"member": "fluorinated rutile SnO₂(110), with 4.7 terminal F and 4.7 bridging F per nm²", "note": "0.8 per nm²; no bond to the surface; its class is unchecked against measurements", "r²SCAN+rVV10": -0.19, "rev-vdW-DF2": -0.11, "RPBE-D3": -0.06, "HSE06-D3": -0.09, "ωB97M-V": -0.15}, {"member": "hydroxylated rutile SnO₂(110), with 4.7 terminal OH and 4.7 bridging OH per nm²", "note": "0.8 per nm²; hydrogen-bonded; the search also met a lower product of a reaction, at -2.11 eV in r²SCAN+rVV10; its class is unchecked against measurements", "r²SCAN+rVV10": -0.31, "rev-vdW-DF2": -0.35, "RPBE-D3": -0.25, "HSE06-D3": 0.03, "ωB97M-V": 0.09}], "agreement": {"margin": 0.05, "all methods": {"on_each_member's_sign": {"agree": 1, "disagree": 1}, "on_each_pair's_order": {"agree": 0, "disagree": 1}}, "rev-vdW-DF2 against r²SCAN+rVV10": {"on_each_member's_sign": {"agree": 2, "disagree": 0}, "on_each_pair's_order": {"agree": 1, "disagree": 0}, "mean_difference": 0.02, "mean_absolute_difference_as_percent_of_the_mean_size": 24.0, "mean_absolute_difference_in_changes_between_members_as_percent_of_their_mean_size": 100.0}, "RPBE-D3 against r²SCAN+rVV10": {"on_each_member's_sign": {"agree": 2, "disagree": 0}, "on_each_pair's_order": {"agree": 1, "disagree": 0}, "mean_difference": 0.095, "mean_absolute_difference_as_percent_of_the_mean_size": 38.0, "mean_absolute_difference_in_changes_between_members_as_percent_of_their_mean_size": 58.3}, "HSE06-D3 against r²SCAN+rVV10": {"on_each_member's_sign": {"agree": 1, "disagree": 0, "too_close_to_tell": 1}, "on_each_pair's_order": {"agree": 0, "disagree": 1}, "mean_difference": 0.22, "mean_absolute_difference_as_percent_of_the_mean_size": 88.0, "mean_absolute_difference_in_changes_between_members_as_percent_of_their_mean_size": 200.0}, "ωB97M-V against r²SCAN+rVV10": {"on_each_member's_sign": {"agree": 1, "disagree": 1}, "on_each_pair's_order": {"agree": 0, "disagree": 1}, "mean_difference": 0.22, "mean_absolute_difference_as_percent_of_the_mean_size": 88.0, "mean_absolute_difference_in_changes_between_members_as_percent_of_their_mean_size": 300.0}}}]}